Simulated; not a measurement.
{"series": "Pairs of Ge on a site of Al with a defect on a site of Al in wurtzite AlN, at the charge -2", "what_changes": "the partner", "about": "These values are gathered from the members' own records, and the series may have further members that aren't given here. A pair of members is compared in the methods that have both. The methods disagree on it if two put it in opposite orders, each by more than any stated margin, and it's otherwise too close to tell if one is within that margin. Signs are counted likewise. A percentage is null where the mean size is within the margin. Agreement between methods doesn't show that they're right.", "quantities": [{"quantity": "the relaxation volume with the Fermi level tied to the valence band's edge, in Å³", "methods_and_checks": ["Plane-wave PAW DFT, from supercells' stresses, with each method on its own lattice. Against measurements, and as a share of their mean size, HSE06 missed the volumes of 12 dopants in Si, Ge, GaAs and diamond by 20% on average, the pressure shifts of 16 levels in Si, Ge, GaAs and InP by 19%, and the traceless dipoles of 6 defects in Si and diamond by 26%, with every clear sign right. Most of those levels' shifts are largely the band's own. No other host was checked, and so no oxide or nitride."], "members": [{"member": "Be on a site of Al", "note": "In the search this pair lay above its separated parts at every Fermi level, so it isn't bound, and would last only while they can't move.", "HSE06": 5.4, "DD-r²SCAN": 5.5, "r²SCAN": 5.6}, {"member": "Ca on a site of Al", "note": "In the search this pair lay above its separated parts at every Fermi level, so it isn't bound, and would last only while they can't move.", "HSE06": 21.9, "DD-r²SCAN": 21.8, "r²SCAN": 22.0}, {"member": "Hf on a site of Al", "HSE06": 17.8, "DD-r²SCAN": 17.6, "r²SCAN": 17.8}, {"member": "Mg on a site of Al", "note": "In the search this pair lay above its separated parts at every Fermi level, so it isn't bound, and would last only while they can't move.", "HSE06": 14.5, "DD-r²SCAN": 14.3, "r²SCAN": 14.5, "HSEsol": 13.8}, {"member": "Si on a site of Al", "HSE06": 11.6, "DD-r²SCAN": 11.6, "r²SCAN": 11.7}, {"member": "Zn on a site of Al", "note": "In the search this pair lay above its separated parts at every Fermi level, so it isn't bound, and would last only while they can't move.", "HSE06": 13.7, "DD-r²SCAN": 13.5, "r²SCAN": 13.5}, {"member": "a vacancy of Al", "HSE06": 5.9, "DD-r²SCAN": 5.6, "r²SCAN": 5.5}], "agreement": {"margin": 0.7, "all methods": {"on_each_member's_sign": {"agree": 7, "disagree": 0}, "on_each_pair's_order": {"agree": 20, "disagree": 0, "too_close_to_tell": 1}}, "DD-r²SCAN against HSE06": {"on_each_member's_sign": {"agree": 7, "disagree": 0}, "on_each_pair's_order": {"agree": 20, "disagree": 0, "too_close_to_tell": 1}, "mean_difference": -0.129, "mean_absolute_difference_as_percent_of_the_mean_size": 1.2, "mean_absolute_difference_in_changes_between_members_as_percent_of_their_mean_size": 2.2}, "r²SCAN against HSE06": {"on_each_member's_sign": {"agree": 7, "disagree": 0}, "on_each_pair's_order": {"agree": 20, "disagree": 0, "too_close_to_tell": 1}, "mean_difference": -0.0286, "mean_absolute_difference_as_percent_of_the_mean_size": 1.1, "mean_absolute_difference_in_changes_between_members_as_percent_of_their_mean_size": 3.3}}}]}